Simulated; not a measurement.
{"formula": "Eu2PtH4", "space_group": "I4/mmm", "property": "magnetic ground state among collinear orders", "method": {"name": "r²SCAN", "program": "dft", "known_error": "On compounds whose moments are Eu's in our tests, it told rightly whether a magnet has a net moment or is an antiferromagnet in 40 of 65, gave a net moment to 25 of the 51 antiferromagnets, and gave moments to all 6 that have no magnetic order. Its competing phases and elements may have used any of our builds. Put on one zero, their energies agreed within 0.13 meV per atom in nine of ten, but about one magnetic run in fifty ended in another state."}, "notes": ["The moments are spins alone, and a site's is that within a sphere whose radius is about 0.4 of its atom's shortest bond.", "The values with spin–orbit coupling rest on a further run, with no atom moved and the spins started along c. All the others leave it out.", "The polarisation is averaged over about 0.1 eV.", "r²SCAN can make the volume of a compound of divalent Eu 5% too small.", "r²SCAN can choose the wrong magnetic order in a metal."], "caution": "Some of these results are doubtful; see the notes after them.", "structure": {"cell": {"a": 3.731, "c": 13.515}, "sites": [["Eu", "4e", 0, 0, 0.3587], ["Pt", "2a", 0, 0, 0], ["H", "4d", 0, 0.5, 0.25], ["H", "4e", 0, 0, 0.1225]], "relaxed_in": "r²SCAN", "starting_structure": "a guess, made by putting other elements into another crystal's structure, and relaxing or resizing it with learned potentials"}, "values": {"magnetic_order": "ferromagnetic", "kind_of_order_is_decided_in_this_method": false, "net_moment_μB_per_formula_unit": 13.97, "magnetisation_T": 1.73, "site_moments_μB": {"Eu": 6.57}, "spin_polarisation_at_fermi_level_percent": 82, "with_spin_orbit": {"sizes_of_spin_moments_μB": {"Eu": 6.53}, "net_spin_moment_μB_per_formula_unit": 13.94}, "without_it_on_the_same_k_points": {"sizes_of_spin_moments_μB": {"Eu": 6.57}, "net_spin_moment_μB_per_formula_unit": 14.0}, "list_of_orders": [{"order": "parallel spins", "energy_meV_per_magnetic_atom": 0}, {"order": "spins opposed in none of the Eu–Eu pairs at 3.73 Å, none at 3.82 Å and all at 3.95 Å", "energy_meV_per_magnetic_atom": 4.0}, {"order": "spins opposed in half of the Eu–Eu pairs at 3.73 Å, all at 3.82 Å and half at 3.95 Å", "energy_meV_per_magnetic_atom": 7.9}, {"order": "spins opposed in half of the Eu–Eu pairs at 3.73 Å, none at 3.82 Å and 1/4 at 3.95 Å", "energy_meV_per_magnetic_atom": 8.0}, {"order": "spins opposed in all of the Eu–Eu pairs at 3.73 Å, all at 3.82 Å and half at 3.95 Å", "energy_meV_per_magnetic_atom": 12.8}]}, "ground_state": {"method": "r²SCAN", "program": "dft", "energy_above_hull_meV_per_atom": 0}, "notes_on_the_results": {"notes": ["By their coarse meshes of k-points, the list's energies can be several meV off.", "The magnetic order is undecided, since the lowest states are too close to rank with confidence. One of them has opposed spins and no net moment, and the values are for another.", "This is the lowest state found from nine collinear starts. The list's distances and energies, per Eu, are from rougher runs with fewer k-points, on the structure relaxed from parallel spins. With the full k-points, and relaxed only where that promised a gain, the best other state lies 3.9 meV per Eu higher. The list leaves out further states, from +9.8 up.", "The minority spin has a gap of 1.59 eV, with the Fermi level within 0.05 eV of its upper edge. r²SCAN puts europium's filled 4f states too high, which often closes a gap, and then makes its magnetic order and spin polarisation unreliable. In that functional the crystal's electrons nearly fill whole bands, so the real one may well be a semiconductor.", "Spin–orbit coupling takes the ground state's density of states at the Fermi level from 0.67 to 1.50 per eV per atom. So large a change may come from a sharp peak, and is then unreliable."]}}